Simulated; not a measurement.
{"title": "Ordered monolayers of R–PO(OH)₂ (R = dodecyl) on bare Au(111)", "method": "Plane-wave PAW DFT in VASP 6.6.1, at 0 K with no vibrations. rev-vdW-DF2 relaxed the structures, and r²SCAN+rVV10, optB88-vdW and BEEF-vdW are single points on those. The three vdW-DFs use VASP's recommended PAW datasets at 500 eV, and r²SCAN+rVV10 harder ones at 600 eV. The single points have real-space projectors, a dipole correction and on a metal a finer mesh of k-points than the relaxations. Smearing is Gaussian, of 0.15 eV on a metal and otherwise 0.03, and energies are extrapolated to none. At each density, rigid molecules with extended chains were packed from random starts, the learned potential PET-MAD-S with D3 relaxed and varied the best of those, and DFT relaxed the lowest few. The free molecule is the lowest of up to four conformers, with its chain extended. A second search on the potential began from the lowest arrangements of the heads and their protons that it had found with ethyl tails.", "known_errors": "This kind of calculation missed our marks against measured monolayers, each of which was compared at its measured density, or else at the one with the lowest energy per molecule. For 33 layers the change of work function was off by 0.5 to 0.6 eV (69 to 87%, by the functional), mostly too negative, which is about as poor as guessing one value. Only 8 of those were measured from a clean face, and there rev-vdW-DF2 was off by 0.4 eV (56%). The tilts of 22 were off by 23° (109%), mostly too large. The thicknesses of 13 were off by 18%, and the densities of 18 by 19%, both mostly too small. The energies are unchecked. A second, harder search of 55 random layers found a packing over 0.1 eV lower for 3 of them, by up to 0.3 eV (16%). It moved their changes of work function, which depend strongly on the packing, by about 0.14 eV (12%) on average, and by up to 1.6 eV. Finer k-points moved 16 layers' energies by at most 0.02 eV (0.3% on average). The layer is a perfect crystal with at most three molecules in its cell, on a flat face. So small a cell can space the heads unevenly, which overstates a layer's crowding. A real layer has disordered chains, domains and pinholes, and may rebuild the face, as thiolates do on Cu, Ag and Au by binding adatoms. The search started from the stated form of the head, with acidic protons free to move, so another form may be lower. No barrier to forming the layer, or to its falling apart, was calculated. The energies leave out the entropy that a gas loses on binding, and any solvent, so they don't by themselves say which density forms. ", "face": {"name": "bare Au(111)", "made": "The slab was cut from the bulk crystal, with 4 atomic layers. The lowest 2 are held at the bulk's places. It keeps the lattice constants of r²SCAN+rVV10, and was relaxed again in each layer's own cell.", "caveat": "The slab lacks the real face's herringbone reconstruction."}, "molecule": {"formula": "C₁₂H₂₇O₃P", "smiles": "OP(=O)(O)CCCCCCCCCCCC", "R": "dodecyl"}, "equation": "R–PO(OH)₂ → RPO₃H* + ½ H₂", "notation": "* marks what is on the face, and a negative energy is downhill from the clean face and the gas. A tilt is from the face's normal, and the thickness runs from the clean face's highest atom to each molecule's highest, both other than H, and is averaged over the cell's molecules. The change of work function is that of the vacuum level over the face, against that under the slab.", "layers": [{"molecules_per_nm²": 4.58, "area_per_molecule_Å²": 21.8, "molecules_in_the_cell": 1, "k_points": "9×9", "energy_of_the_equation_per_molecule_eV": {"rev-vdW-DF2": -1.38, "r²SCAN+rVV10": -1.56, "optB88-vdW": -1.91, "BEEF-vdW": -0.69}, "energy_per_area_in_rev-vdW-DF2_eV_per_nm²": -6.3, "change_of_work_function_eV": {"rev-vdW-DF2": -1.18, "r²SCAN+rVV10": -1.02, "optB88-vdW": -1.18, "BEEF-vdW": -0.92}, "work_function_of_the_clean_slab_eV": {"rev-vdW-DF2": 5.44, "r²SCAN+rVV10": 5.25, "optB88-vdW": 5.48, "BEEF-vdW": 5.33}, "tilt_of_each_tail_degrees": [39], "thickness_Å": 15.3, "gauche_bonds_within_the_cell's_tails": 0, "each_molecule's_bonds_to_the_face_Å": ["O–Au 2.21, O–Au 2.34"], "packings_relaxed_with_the_potential": 235, "DFT's_other_packings_above_it_eV_per_molecule": [0.0, 0.05]}, {"molecules_per_nm²": 3.92, "area_per_molecule_Å²": 25.5, "molecules_in_the_cell": 2, "k_points": "4×9", "energy_of_the_equation_per_molecule_eV": {"rev-vdW-DF2": -1.32, "r²SCAN+rVV10": -1.47, "optB88-vdW": -1.81, "BEEF-vdW": -0.75}, "energy_per_area_in_rev-vdW-DF2_eV_per_nm²": -5.2, "change_of_work_function_eV": {"rev-vdW-DF2": -1.12, "r²SCAN+rVV10": -0.97, "optB88-vdW": -1.07, "BEEF-vdW": -0.87}, "work_function_of_the_clean_slab_eV": {"rev-vdW-DF2": 5.49, "r²SCAN+rVV10": 5.3, "optB88-vdW": 5.51, "BEEF-vdW": 5.39}, "tilt_of_each_tail_degrees": [45, 47], "thickness_Å": 13.9, "gauche_bonds_within_the_cell's_tails": 0, "each_molecule's_bonds_to_the_face_Å": ["O–Au 2.29, O–Au 2.40", "O–Au 2.26, O–Au 2.26"], "packings_relaxed_with_the_potential": 236, "DFT's_other_packings_above_it_eV_per_molecule": [0.04, 0.06, 0.11, 0.23]}, {"molecules_per_nm²": 3.43, "area_per_molecule_Å²": 29.1, "molecules_in_the_cell": 1, "k_points": "7×8", "energy_of_the_equation_per_molecule_eV": {"rev-vdW-DF2": -1.33, "r²SCAN+rVV10": -1.47, "optB88-vdW": -1.83, "BEEF-vdW": -0.79}, "energy_per_area_in_rev-vdW-DF2_eV_per_nm²": -4.6, "change_of_work_function_eV": {"rev-vdW-DF2": -0.81, "r²SCAN+rVV10": -0.68, "optB88-vdW": -0.77, "BEEF-vdW": -0.58}, "work_function_of_the_clean_slab_eV": {"rev-vdW-DF2": 5.46, "r²SCAN+rVV10": 5.26, "optB88-vdW": 5.47, "BEEF-vdW": 5.35}, "tilt_of_each_tail_degrees": [53], "thickness_Å": 12.4, "gauche_bonds_within_the_cell's_tails": 0, "each_molecule's_bonds_to_the_face_Å": ["O–Au 2.24, O–Au 2.33"], "packings_relaxed_with_the_potential": 240, "DFT's_other_packings_above_it_eV_per_molecule": [0.09, 0.09]}], "between_the_densities": {"molecules_per_nm²_with_the_lowest_energy_per_molecule": {"rev-vdW-DF2": 4.58, "r²SCAN+rVV10": 4.58, "optB88-vdW": 4.58, "BEEF-vdW": 3.43}, "one_density_is_within_0.05_eV_of_the_lowest_in_every_method": false, "energy_of_each_added_molecule_eV": {"from 3.43 to 3.92 per nm²": {"rev-vdW-DF2": -1.2, "r²SCAN+rVV10": -1.5, "optB88-vdW": -1.7, "BEEF-vdW": -0.5}, "from 3.92 to 4.58 per nm²": {"rev-vdW-DF2": -1.7, "r²SCAN+rVV10": -2.1, "optB88-vdW": -2.5, "BEEF-vdW": -0.3}}, "note": "An added molecule's energy is a small difference between two layers, which magnifies their errors several times."}, "structure_of_one_layer": {"molecules_per_nm²": 4.58, "cell_Å": [[-0.0, 5.022, 0.0], [-4.349, -2.511, 0.0], [0.0, 0.0, 48.0]], "atoms_Å": ["Au -2.90 1.67 1.00 held", "Au -1.45 0.84 3.37 held", "Au -0.00 -0.01 5.76", "Au -2.91 1.67 8.15", "Au -1.45 -0.84 1.00 held", "Au 0.00 3.35 3.37 held", "Au -2.89 0.01 5.76", "Au -1.46 -0.82 8.10", "Au 0.00 1.67 1.00 held", "Au -2.90 -1.67 3.37 held", "Au -1.46 2.51 5.75", "Au -0.02 1.68 8.10", "O -2.95 1.86 10.49", "P -2.55 3.24 10.99", "O -1.38 3.93 10.29", "O -3.84 4.22 10.91", "C -2.09 3.13 12.74", "C -1.74 4.49 13.35", "C -1.09 4.35 14.73", "C -0.75 5.69 15.38", "C -0.05 5.55 16.73", "C 0.30 6.89 17.38", "C 1.01 6.74 18.72", "C 1.36 8.07 19.39", "C 2.06 7.91 20.73", "C 2.40 9.23 21.41", "C 3.08 9.06 22.77", "C 3.39 10.39 23.46", "H -3.59 5.19 10.83", "H -2.91 2.63 13.29", "H -1.22 2.45 12.76", "H -2.65 5.11 13.43", "H -1.06 5.02 12.67", "H -0.17 3.75 14.64", "H -1.76 3.77 15.40", "H -1.68 6.29 15.50", "H -0.11 6.28 14.69", "H 0.87 4.96 16.60", "H -0.69 4.96 17.42", "H -0.63 7.48 17.52", "H 0.93 7.48 16.69", "H 1.93 6.14 18.58", "H 0.37 6.14 19.41", "H 0.43 8.66 19.53", "H 1.99 8.67 18.70", "H 2.99 7.32 20.59", "H 1.43 7.30 21.41", "H 1.47 9.82 21.54", "H 3.04 9.84 20.75", "H 2.44 8.45 23.43", "H 4.01 8.49 22.64", "H 3.89 10.24 24.42", "H 2.47 10.97 23.64", "H 4.05 11.02 22.83"]}, "run_times": ["rev-vdW-DF2 relaxation of a molecule in VASP, with the learned potential PET-MAD-S choosing the steps, 4 runs (43 atoms): 391 to 605 s each on 32 vCPUs (AMD EPYC, Intel Xeon).", "single points of a molecule in VASP, in rev-vdW-DF2, optB88-vdW, BEEF-vdW (43 atoms): 412 s on 32 vCPUs (AMD EPYC).", "single points of a molecule in VASP, in r²SCAN+rVV10 (43 atoms): 683 s on 32 vCPUs (AMD EPYC).", "rev-vdW-DF2 relaxation of a molecule in VASP, with the learned potential PET-MAD-S choosing the steps (2 atoms): 160 s on 8 vCPUs (AMD EPYC).", "single points of a molecule in VASP, in rev-vdW-DF2, optB88-vdW, BEEF-vdW (2 atoms): 206 s on 8 vCPUs (AMD EPYC).", "single points of a molecule in VASP, in r²SCAN+rVV10 (2 atoms): 183 s on 8 vCPUs (AMD EPYC).", "search over packings with the learned potential PET-MAD-S and D3, 12 runs (24 to 58 atoms): 103 to 540 s each on 16 vCPUs (AMD EPYC, Intel Xeon).", "rev-vdW-DF2 relaxation in VASP, with the learned potential PET-MAD-S choosing the steps, 12 runs (54 to 112 atoms): 865 to 7,452 s each on 32 vCPUs (AMD EPYC, Intel Xeon).", "rev-vdW-DF2 relaxation in VASP, with the learned potential PET-MAD-S choosing the steps, 6 runs (12 to 28 atoms): 404 to 1,529 s each on 16 vCPUs (AMD EPYC, Intel Xeon).", "single points in VASP, in rev-vdW-DF2, optB88-vdW, BEEF-vdW, 3 runs (54 to 112 atoms): 1,158 to 2,588 s each on 32 vCPUs (AMD EPYC).", "single points in VASP, in r²SCAN+rVV10, 6 runs (12 to 112 atoms): 1,295 to 13,368 s each on 32 vCPUs (AMD EPYC, Intel Xeon).", "single points in VASP, in rev-vdW-DF2, with spin, 3 runs (54 to 112 atoms): 570 to 1,343 s each on 32 vCPUs (AMD EPYC).", "single points in VASP, in rev-vdW-DF2, optB88-vdW, BEEF-vdW, 3 runs (12 to 28 atoms): 1,122 to 3,078 s each on 16 vCPUs (AMD EPYC).", "search over packings with the learned potential PET-MAD-S and D3, 6 runs (52 to 112 atoms): 321 to 965 s each on 32 vCPUs (AMD EPYC)."]}